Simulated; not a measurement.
{"formula": "ZrRuI6", "space_group": "P31m", "property": "phonon spectrum", "method": {"name": "harmonic phonons by finite displacements in r²SCAN+rVV10", "program": "The DFT code for the forces and phonopy 4.13 for the interpolation, with our own scripts for the force constants and sums", "known_error": "In our tests of r²SCAN on insulators without moments, the highest optical frequency at Γ, without any longitudinal shift, was typically 1.3% from the measured one (91 crystals) and the entropy at 298 K 1.2% (62), with nine in ten within about 6 and 4%, but one soft polar mode was 30% too low."}, "notes": ["The force constants are from frozen waves at 4 distinct wavevectors, on a superlattice that is at least 12 Å across.", "The LO–TO splitting is from Born charges and ε∞ found by perturbation theory with r²SCAN.", "The optical frequencies at Γ are without the shift of the longitudinal modes.", "The sums over the modes are given whether or not the crystal survives to each temperature, and leave out anharmonicity and thermal expansion.", "An instability between the calculated wavevectors could be missed, as could a weak one to a uniform strain.", "The Debye temperature is that of a Debye spectrum with the same mean frequency, and can lie far from the usual one, which rests on the sound waves.", "The dispersion's lines are in the reciprocal axes of the conventional cell, and run from Γ up to the wave that doubles the primitive cell. A point with * is interpolated, which is least sure for the lowest branches, and can make a real mode imaginary. At ζ = 0 the longitudinal modes have their shift for that direction.", "The values leave out spin–orbit coupling.", "The remaining notes are on the crystal's structure and ground state.", "The gap of a halide in r²SCAN+rVV10 is typically 25 to 35% too narrow, by our tests."], "caution": "Some of these results are doubtful; see the notes after them.", "values": {"has_imaginary_modes": false, "highest_frequency_cm-1": 234, "optical_frequencies_at_gamma_cm-1": [37, 60, 60, 68, 68, 68, 68, 86, 86, 104, 104, 127, 128, 128, 148, 177, 179, 179, 193, 206, 206], "highest_longitudinal_frequency_at_gamma_cm-1": 231, "frequencies_at_zone_boundary_cm-1": {"M": [19, 25, 26, 36, 60, 62, 64, 67, 72, 73, 86, 87, 102, 103, 125, 127, 128, 146, 178, 179, 184, 190, 209, 214], "A": [27, 27, 39, 39, 43, 65, 65, 75, 78, 78, 92, 92, 112, 112, 116, 116, 128, 142, 186, 192, 192, 202, 202, 234], "L": [32, 37, 40, 41, 42, 60, 63, 67, 72, 79, 88, 92, 113, 114, 117, 120, 127, 143, 184, 193, 196, 202, 202, 218]}, "dispersion_cm-1": {"(ζ, 0, 0)": {"ζ = 0": [0, 0, 0, 37, 60, 60, 68, 68, 68, 69, 86, 87, 104, 104, 127, 128, 129, 148, 177, 179, 184, 193, 206, 212], "ζ = 1/8*": [7, 9, 14, 36, 60, 60, 66, 67, 69, 70, 86, 86, 104, 104, 127, 128, 129, 148, 177, 179, 184, 193, 206, 212], "ζ = 1/4*": [13, 16, 25, 33, 60, 61, 65, 67, 71, 71, 86, 86, 103, 104, 126, 128, 128, 147, 178, 179, 184, 192, 208, 213], "ζ = 3/8*": [18, 22, 29, 33, 60, 61, 65, 67, 72, 72, 86, 86, 102, 103, 125, 127, 128, 146, 178, 179, 184, 191, 209, 214], "ζ = 1/2": [19, 25, 26, 36, 60, 62, 64, 67, 72, 73, 86, 87, 102, 103, 125, 127, 128, 146, 178, 179, 184, 190, 209, 214]}, "(ζ, ζ, 0)": {"ζ = 0": [0, 0, 0, 37, 60, 60, 68, 68, 68, 69, 86, 87, 104, 104, 127, 128, 129, 148, 177, 179, 184, 193, 206, 212], "ζ = 1/6*": [16, 19, 28, 32, 60, 61, 65, 67, 71, 71, 86, 86, 103, 104, 126, 127, 128, 147, 178, 179, 184, 191, 208, 213], "ζ = 1/4*": [20, 24, 29, 34, 60, 62, 64, 67, 72, 73, 86, 86, 102, 103, 125, 127, 127, 146, 178, 180, 183, 190, 210, 213], "ζ = 1/3*": [22, 24, 33, 33, 60, 63, 63, 67, 73, 73, 86, 86, 102, 102, 125, 127, 127, 145, 178, 181, 181, 190, 212, 212], "ζ = 1/2": [19, 25, 26, 36, 60, 62, 64, 67, 72, 73, 86, 87, 102, 103, 125, 127, 128, 146, 178, 179, 184, 190, 209, 214]}, "(0, 0, ζ)": {"ζ = 0": [0, 0, 0, 37, 60, 60, 68, 68, 68, 86, 86, 88, 104, 104, 127, 128, 128, 149, 178, 179, 179, 206, 206, 231], "ζ = 1/8*": [8, 8, 20, 38, 58, 58, 67, 69, 69, 88, 88, 88, 105, 105, 127, 127, 127, 148, 179, 181, 181, 205, 205, 231], "ζ = 1/4*": [15, 15, 39, 40, 52, 52, 67, 72, 72, 86, 90, 90, 107, 107, 123, 123, 127, 146, 182, 185, 185, 204, 204, 232], "ζ = 3/8*": [22, 22, 42, 44, 44, 55, 66, 76, 76, 81, 92, 92, 110, 110, 119, 119, 127, 143, 185, 189, 189, 203, 203, 233], "ζ = 1/2": [27, 27, 39, 39, 43, 65, 65, 75, 78, 78, 92, 92, 112, 112, 116, 116, 128, 142, 186, 192, 192, 202, 202, 234]}}, "density_of_states": {"bin_width_cm-1": 20, "percent_of_modes": [2, 13, 9, 18, 9, 10, 11, 4, 2, 11, 10, 1]}, "mean_frequency_cm-1": 109, "mean_frequency_by_element_cm-1": {"Zr": 157, "Ru": 168, "I": 91}, "debye_temperature_of_the_mean_frequency_K": 208, "widest_gap_cm-1": 28, "branch_groups": [{"branches": 12, "range_cm-1": [0, 92], "kinetic_energy_percent": {"I": 89}}, {"branches": 5, "range_cm-1": [102, 129], "kinetic_energy_percent": {"I": 98}}, {"branches": 1, "range_cm-1": [142, 149], "kinetic_energy_percent": {"I": 98}}, {"branches": 6, "range_cm-1": [177, 234], "kinetic_energy_percent": {"Ru": 40, "Zr": 34, "I": 25}}], "zero_point_energy_meV_per_atom": 20.2, "vibrational_free_energy_meV_per_atom": {"50 K": 18, "100 K": 10, "200 K": -21, "298 K": -63, "600 K": -237, "1000 K": -528}, "vibrational_entropy_J_per_K_mol_atoms": {"50 K": 9.8, "100 K": 21.3, "200 K": 36.5, "298 K": 46.1, "600 K": 63.2, "1000 K": 75.9}, "isochoric_heat_capacity_J_per_K_mol_atoms": {"50 K": 13.0, "100 K": 19.9, "200 K": 23.4, "298 K": 24.2, "600 K": 24.8, "1000 K": 24.9}, "isochoric_specific_heat_at_298_K_J_per_g_K": 0.203, "mean_on_site_force_constant_N_per_m": {"Zr": 154, "Ru": 186, "I": 79}, "rms_displacement_along_one_axis_at_298_K_Å": {"Zr": 0.124, "Ru": 0.118, "I": 0.148}, "rms_displacement_along_one_axis_at_0_K_Å": {"Zr": 0.042, "Ru": 0.039, "I": 0.046}, "rms_displacement_by_axis_at_298_K_Å": {"Zr": {"c": 0.114, "perpendicular to c": 0.129}, "Ru": {"c": 0.112, "perpendicular to c": 0.121}, "I": {"c": 0.129, "perpendicular to c": 0.157}}}, "structure": {"cell": {"a": 7.156, "c": 6.488}, "sites": [["Zr", "1a", 0, 0, 0], ["Ru", "1a", 0, 0, 0.4599], ["I", "3c", 0.3083, 0, 0.7101], ["I", "3c", 0.6742, 0, 0.2412]], "relaxed_in": "r²SCAN+rVV10", "starting_structure": "a guess, made by putting other elements into another crystal's structure, and relaxing or resizing it with learned potentials"}, "ground_state": {"method": "r²SCAN+rVV10", "program": "dft", "energy_above_hull_meV_per_atom": 0, "magnetic_order": "none"}, "notes_on_the_results": {"notes": ["The zone's boundary is listed only where a wave doubles the cell. The softest mode there has 79% of its kinetic energy on I and 11% on Ru, and moves the atoms mostly along c.", "The displacements are rough, since they rest on long waves that slide layers, chains or molecules past one another."]}, "run_times": {"this_property": ["r²SCAN+rVV10 single point (8 atoms, 96 k-points): 21 s on 4 vCPUs (Intel Xeon).", "r²SCAN+rVV10 single point, 46 runs: from 8 s (8 atoms, 96 k-points) to 73 s (16 atoms, 48 k-points) on 16 vCPUs, summing to 23 min.", "r²SCAN DFPT permittivity and Born charges with their ground state (8 atoms, 96 k-points, further k-points of its own for the field's response): 18 s on 16 vCPUs (AMD EPYC).", "phonopy, phonon spectrum and thermal properties from given force constants (8 atoms): 2 s on 4 vCPUs (AMD EPYC).", "phonopy, phonon density of states from given force constants (8 atoms): 2 s on 4 vCPUs (AMD EPYC).", "phonopy, phonon dispersion from given force constants (8 atoms): 2 s on 4 vCPUs (AMD EPYC).", "Together these used 6.2 vCPU-hours."]}}